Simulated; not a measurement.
{"property": "local vibrational modes of a defect", "host": "α-Al₂O₃", "formula": "Al2O3", "defect": "Ca on a site of Al paired with an interstitial H", "symbol": "Ca_Al–H_i", "charge": "0", "space_group_of_the_host": "R-3c", "series": ["Local modes of an interstitial H paired with another defect, in α-Al₂O₃", "Local modes of Ca_Al–H_i in α-Al₂O₃, by charge", "Local modes of Ca_Al–H_i(0) across hosts"], "method": "Every value is calculated by DFT, and not measured, in the plane-wave PAW program VASP 6.6.1, and is in the meta-GGA r²SCAN unless it's under another method's name. The cell has 80 sites, on the lattice of r²SCAN in our DFT code, with one mean-value k-point, a cutoff of 500 eV and the PAW files Al, Ca_sv_GW, H_GW and O_GW_new. Each run began with a rough one in PBEsol. The form and spin that it starts from were the lowest at this charge in HSE06, in a search of many sites, shapes and spins in our DFT code, on an earlier build, in which this charge is stable for some Fermi levels. That leaves out states whose carrier spreads into the host's bands. Such a search misses a lower form in about 4% of cases. r²SCAN relaxed that start, and moved the light atom (H#1) by ±0.02 Å along three axes. The other force constants began as the perfect supercell's in r²SCAN, with guessed springs for new bonds. Those that a local mode needs were then calculated, by further moves along it, until at least 95% of it lay along calculated moves. That analysis is by our own code. To compare methods, the screened hybrid HSE06 and the GGAs PBEsol and RPBE were each set to relax the defect in that cell, and to move it there along the highest of those modes, up to three (only the highest of a degenerate set), allowing for a small change in their shape. All keep that one lattice. Each method's own would change its values. A stretch's anharmonic levels solve Schrödinger's equation on r²SCAN's curve along that mode alone. That leaves out its coupling to bends, rotation and the neighbours' own motion, which matters most for H between two atoms or in a strong hydrogen bond. There is no dispersion term, spin–orbit coupling, temperature or zero-point expansion of the lattice.", "lab_check": "For modes of H, r²SCAN passed a check against 43 measured lines, mostly stretches, in Si, Ge, III–V and II–VI compounds and oxides. Taking the anharmonic fundamental where one is given, it was 3.3% off on average and 12% at worst, and its changes between defects in one host were 15% off, with the right sign in all 61 that were over 3%. Ten of those stretches have only a harmonic value, which was 5% too high on average. With the same anharmonic shifts, HSE06 was about 4% off (mostly too high), PBEsol 6% (mostly too low) and RPBE 3%. Over both H and heavier atoms, 45 isotope shifts were 4.6% off. Most of the measured lines were read in abstracts, reviews and tables, and no mode in a gap of the host's bands was among them.", "known_error": "In 95 defects in oxides, nitrides and other crystals with wide gaps, a cell of about twice this size changed local modes by 0.5% on average and 2.6% at most, but for one that relaxed otherwise. A 2×2×2 k-mesh changed those of about 120 defects by 0.2% on average and 3% at most. Harder PAW files at 950 eV changed 115 defects' modes by 0.5% on average and 7% at most. Moving every atom changed three defects' by at most 0.2%. A mode near a band's edge can count as local in one cell and not in another, and one can be missed if it's weakly localised, above all in a gap, or if it lies mostly on a displaced neighbour. Under 1,000 cm⁻¹ HSE06's values, which come from its forces, are now and then rough. ", "definitions": "A local mode here lies outside the perfect crystal's phonon bands (over 1% above their top, or in a gap and 2.5% clear of them), and has at least 30% of its kinetic energy on the light atoms and their neighbours. The defect's other atoms may have modes of their own, which are given apart, and only where they were calculated and lie over 2% above the bands. The point group is that of the atoms within about 3 Å of the defect, to 0.05 Å. Modes that it makes degenerate are given as one, at their mean, since the cell's shape and its k-points can split them, and can lower the point group too. Wavenumbers are harmonic unless they're called anharmonic, and are for each element's commonest isotope. Whether a mode shows in infrared absorption or Raman scattering isn't calculated. A light atom's force constants and own wavenumbers are with every other atom held, along its three principal axes, and aren't lines of a spectrum. Its quartiles are those of the wavenumbers among which its kinetic energy along that axis is shared once all atoms move. Inside the host's bands these are rough, since they rest mostly on the perfect crystal's force constants, and are no sharp lines. A small v is a vacancy.", "structure_in_r²SCAN": {"shape": "One H lies between the sites, with 1 O at 0.98 Å. One Ca lies on a 6-fold site of Al, with 6 O at 2.05 to 2.36 Å. Those two atoms are 3.15 Å apart.", "point_group": "C1", "atoms_Å": {"H#1": "0.000 0.000 0.000", "O#2": "-0.210 0.571 0.770", "Ca#3": "-1.845 0.657 2.467", "O#4": "-1.097 -0.758 -1.241"}, "largest_force_left_eV/Å": 0.005}, "electrons_in_r²SCAN": {"net_spin_μB": 0, "least_gap_within_one_spin_at_the_k_point_eV": 7.69, "energies_of_other_net_spins_above_it_unrelaxed_eV": {"2 μB": 7.82}}, "top_of_the_host's_phonon_bands_in_r²SCAN": "877 cm⁻¹, from the force constants of a perfect cell of 190 sites. Those lack the long-range field of the longest longitudinal optical waves, which may lie higher, or in a gap. Without that field a gap among the optical bands can also close, and a mode in it then isn't listed.", "local_modes": [{"r²SCAN_wavenumber_cm⁻¹": 3413, "degeneracy": 1, "lies": "289% above the host's phonon bands", "motion": "It mainly stretches O#2–H#1.", "shares_of_its_kinetic_energy": {"H#1": 0.94, "O#2": 0.06}, "moves_for_a_longest_of_1": {"H#1": "0.24 -0.58 -0.77", "O#2": "-0.01 0.04 0.05"}, "changes_of_bonds_with_those_moves": {"H#1–O#2": 1.06}, "direction_of_H#1's_move": "39° from the c axis", "isotopes_in_r²SCAN": [{"change": "D in place of H at H#1", "wavenumber_cm⁻¹": 2481, "shift_cm⁻¹": -932.2, "ratio_of_H's_to_D's": 1.376}, {"change": "¹⁸O in place of ¹⁶O at O#2", "wavenumber_cm⁻¹": 3403, "shift_cm⁻¹": -10.4}], "anharmonic_in_r²SCAN": {"fundamental_cm⁻¹": 3212, "change_from_the_harmonic_%": -5.9, "first_overtone_cm⁻¹": 6219, "fundamental_with_D_cm⁻¹": 2375, "ratio_of_H's_to_D's": 1.352, "change_in_O#2–H#1_in_Å_and_energy_in_eV": ["-0.260 2.873", "-0.130 0.481", "0.000 0.000", "0.130 0.251", "0.260 0.752", "0.389 1.292", "0.519 1.800"], "notes": ["Of the terms that are left out, the neighbours' giving way to its mean pull would by itself lower it by roughly 3%."]}, "by_method_cm⁻¹": {"r²SCAN": 3413, "HSE06": 3488, "PBEsol": 3131, "RPBE": 3290}, "methods'_range_as_%_of_their_mean": 10.7}, {"r²SCAN_wavenumber_cm⁻¹": 1202, "degeneracy": 1, "lies": "37% above the host's phonon bands", "motion": "H#1 moves across its bond to O#2: a bend, or wag.", "shares_of_its_kinetic_energy": {"H#1": 0.93}, "moves_for_a_longest_of_1": {"H#1": "-0.41 0.67 -0.63"}, "direction_of_H#1's_move": "51° from the c axis", "isotopes_in_r²SCAN": [{"change": "D in place of H at H#1", "no_value": "It then mixes with other modes, or no longer counts as local."}], "by_method_cm⁻¹": {"r²SCAN": 1202, "HSE06": 1206, "PBEsol": 1196, "RPBE": 1186}, "methods'_range_as_%_of_their_mean": 1.7}], "light_atoms_in_r²SCAN": [{"atom": "H#1", "neighbours_Å": {"O#2": 0.982}, "nearest_N_O_or_F_that_it_faces": "O#4, at 1.82 Å from it and 2.57 Å from O#2, with an angle of 130° at the H", "principal_axes": [{"axis": "-0.24 0.58 0.77", "force_constant_eV/Å²": 40.8, "own_wavenumber_cm⁻¹": 3320, "quartiles_cm⁻¹": [3410, 3410, 3410]}, {"axis": "-0.41 0.66 -0.63", "force_constant_eV/Å²": 5.07, "own_wavenumber_cm⁻¹": 1170, "quartiles_cm⁻¹": [1200, 1200, 1200]}, {"axis": "0.88 0.47 -0.08", "force_constant_eV/Å²": 1.52, "own_wavenumber_cm⁻¹": 640, "quartiles_cm⁻¹": [350, 670, 770]}], "harmonic_zero_point_energy_saved_by_D_meV": 90}], "bonds_by_method_Å": {"H#1–O#2": {"r²SCAN": 0.982, "HSE06": 0.978, "PBEsol": 1.006, "RPBE": 0.991}, "H#1···O#4": {"r²SCAN": 1.822, "HSE06": 1.813, "PBEsol": 1.738, "RPBE": 1.799}}, "host_crystal": {"primitive_cell_Å": ["-4.7596 0.0000 0.0000", "2.3798 -4.1219 0.0000", "-2.3798 1.3740 4.3321"], "supercell_matrices": {"80 sites": [[-2, -2, 0], [-2, 0, 0], [0, 0, -2]]}}, "run_times": ["r²SCAN relaxation, force constants and local modes, in VASP, in the small cell (81 atoms): 1,117 s on 16 vCPUs (AMD EPYC).", "HSE06 relaxation and displacements, in VASP, in the small cell (81 atoms): 1,264 s on 16 vCPUs (AMD EPYC).", "PBEsol relaxation and displacements, in VASP, in the small cell (81 atoms): 374 s on 16 vCPUs (AMD EPYC).", "RPBE relaxation and displacements, in VASP, in the small cell (81 atoms): 191 s on 16 vCPUs (AMD EPYC).", "r²SCAN single point at another spin, in VASP, in the small cell (81 atoms): 189 s on 16 vCPUs (AMD EPYC)."]}